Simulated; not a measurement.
{"formula": "Ba7Sc(BO3)6", "space_group": "R-3", "property": "orbital make-up of the electronic states", "method": {"name": "r²SCAN, with Löwdin's projections of the states", "program": "our DFT code", "known_error": "In our tests on 61 crystals, our DFT code and VASP agreed within 0.05 eV on a centre and 1 point on a share nine times in ten, but another choice of orbitals often changes a share by 10 to 60% of itself, and typically moves a centre by 0.1 eV, or by 0.3 for an early metal's d and 0.7 for a metal's p."}, "notes": ["Our DFT code projects the states on free atoms' orbitals, made orthogonal by Löwdin's method, and our own script averages over energy, so counts and shares are approximate.", "A shell's centre is the mean energy of the middle 80% of its filled states, over all its element's atoms, and its marks are the means around their 10% and 90% points. Its count includes its share of the bonds, so a formally empty shell has one too.", "What a shell has below the lowest energy that is counted, as in the 2s bands of N, O and F, is left out, so its count can be short.", "Energies are from the Fermi level, and states are counted down to −12 eV, or −17 for Ba 5p. A shell may have gaps between its marks, so its centre is a mean and needn't be a level. Weight in a distant band can pull a mark far out, and the centre too.", "Densities of states are of both spins, and are converged to about 5%, except beside narrow peaks and in dips. Those at the Fermi level are averaged over about 0.1 eV, so beside a steep edge they take in its tail.", "The rest of the states lies in shells that aren't named, such as most elements' outer s, or in no orbital, as between the atoms. Most metals' empty p shells aren't projected on, so their neighbours' counts and shares take in part of that weight.", "The empty d shell of Ba is projected on for the shares, and not for the counts.", "The d shells of Ba and Sc are wide enough to take in part of the neighbours' states, so their weight in the filled states and at the Fermi level can be too high.", "These states are calculated without spin–orbit coupling, which would split Ba 5p.", "The remaining notes are on the crystal's structure and ground state.", "Without a U, r²SCAN can turn an insulating oxide or halide with moments into a metal.", "r²SCAN can give a metal moments that are too large, or that the real one lacks, and can choose the wrong order."], "caution": "The crystal's structure or ground state is in some doubt; see the notes after the results.", "structure": {"cell": {"a": 13.128, "c": 9.672}, "sites": [["Ba", "3a", 0, 0, 0], ["Ba", "18f", 0.0434, 0.4691, 0.3052], ["Sc", "3b", 0, 0, 0.5], ["B", "18f", 0.058, 0.1952, 0.2504], ["O", "18f", 0.0026, 0.2532, 0.2019], ["O", "18f", 0.0397, 0.153, 0.3857], ["O", "18f", 0.0452, 0.8661, 0.168]], "relaxed_in": "r²SCAN", "starting_structure": "a guess, made by putting other elements into another crystal's structure, and relaxing or resizing it with learned potentials"}, "values": {"filled_shells": {"Ba 5p": {"electrons_per_atom": 5.9, "centre_eV": -10.49, "lower_mark_eV": -10.7, "upper_mark_eV": -9.3}, "Sc 3d": {"electrons_per_atom": 1.2, "centre_eV": -3.3, "lower_mark_eV": -5.8, "upper_mark_eV": -1.2}, "B 2p": {"electrons_per_atom": 1.1, "centre_eV": -3.88, "lower_mark_eV": -5.5, "upper_mark_eV": -3.1}, "O 2p": {"electrons_per_atom": 5.1, "centre_eV": -2.34, "lower_mark_eV": -5.0, "upper_mark_eV": -0.5}}, "states_at_the_fermi_level_per_eV_per_atom": 0.37, "mean_states_per_eV_per_atom_in_ranges_from_the_fermi_level": {"−1.5 to 0 eV": 0.88, "−0.3 to 0 eV": 0.65, "0 to 0.3 eV": 0.11, "0 to 1.5 eV": 0.021}, "shares_at_the_fermi_level_percent": {"O 2p": 94, "Ba 5d": 3, "the rest": 3}, "states_at_the_fermi_level_per_eV_per_atom_of_its_element": {"Ba 5d": 0.05, "Sc 3d": 0.033, "B 2p": 0.003, "O 2p": 0.63}}, "ground_state": {"method": "r²SCAN", "program": "our DFT code", "energy_above_hull_meV_per_atom": 9, "magnetic_order": "ferromagnetic", "kind_of_order_is_decided_in_this_method": false}, "notes_on_the_results": {"notes": ["Within 1.5 eV of the Fermi level the density of states, per eV and atom and averaged over about 0.1 eV, is highest (1.61) at −1.15 eV. It stays above half of that from −1.83 to −0.83 eV, which reaches beyond those 1.5 eV. Within 1.5 eV of the Fermi level it is lowest (0.000) at the upper end of that range.", "The remaining notes are on the crystal's structure and ground state.", "The magnetic order is undecided, since no order with opposed spins was tried.", "The ground state's Fermi level lies less than 0.1 eV below a gap of about 4.8 eV, with 1 hole between them for every 32 atoms. A functional without exact exchange, or a high symmetry, can spread out a carrier that the real crystal traps."]}, "run_times": {"this_property": ["Our DFT code, r²SCAN single point with density of states, 2 runs (32 atoms, 5×5×5 k-mesh, 9×9×9 k-mesh for the density of states, spin-polarised): 2.2 to 3.0 min each on 16 vCPUs (AMD EPYC).", "Of these, the runs added for the analysis of the shells (methods run: r²SCAN) used 36 vCPU-minutes.", "Of these, the runs added for the analysis of the Fermi level (methods run: r²SCAN) used 48 vCPU-minutes.", "A calculation may also rest on runs that weren't added for it."]}}